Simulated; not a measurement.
{"material": "Pnma Ni₂Si(100) on P4₂/mmc PtS(101)", "family": "metals on semiconductors and insulators", "design": {"substrate": "PtS", "film": "Ni2Si", "fit": 1}, "method": "One abrupt interface between two stoichiometric slabs in vacuum, at 0 K, with the film strained to the substrate. Indices are on the axes of each space group's standard setting. Each crystal was relaxed beforehand in r²SCAN+rVV10 in VASP. The learned potential PET-MAD ranked its faces and endings, and with D3 chose the arrangement, and but for magnetic metals and some other magnets set the film's thinning and inner displacements and each slab's far face, which DFT holds as they are. r²SCAN+rVV10 in our DFT code (PAW, 480 eV, dipole correction) relaxed up to 6 Å on each side of the interface, and the same atoms of each slab alone, for up to three pairs of endings. The values are those of the pair with the highest work of separation less the cost of its two cuts, which is the potential's less what the bare slabs gain in DFT. Band edges are those of the unstrained bulk crystals in HSE06, plus any spin–orbit shift from r²SCAN in VASP, lined up by the atoms' potentials in each slab's middle, and followed to the interface along any field there.", "check_against_measurements": {"summary": "The barriers were compared with published measurements on 249 pairs, whatever face was measured and with a pair's two barriers related by its measured gap, and were 0.45 eV off for electrons and 0.53 for holes (root mean square), with the largest misses on wide gaps. Their differences between two substrates under one metal beat predicting none, though for electrons only narrowly without the gaps of over 5 eV, but those between two metals on one substrate didn't: they were 0.44 eV off against 0.38, though 70% of those measured at 0.2 eV or more had the right sign. The works were compared with those of 62 pairs, mostly from liquid drops on ceramics or glass and then raised by 28% (the median by which the solid metals' calculated surface energies exceed their liquids' measured surface tensions), and were 0.76 J/m² too high on average, most of all on nitrides, SiC and diamond, and their differences were worse than predicting none (1.04 against 0.54 J/m²). The dipole is unchecked. Where two metals' barriers were calculated to differ by 0.65 eV or more, the measured difference was typically a third of that, so a ranking of metals is the calculation's, and may not hold in real contacts. The 25 electron barriers that were calculated at 0.6 eV or less, with 1.5 eV or more for holes, were 0.5 eV too low on average. About a fifth of the library was added after this comparison: most of its magnets, ordered alloys and semimetals, every crystal of over 24 atoms, and those with Pr, Nd or a noble gas. Eleven electron barriers with those metals, seven of them Cr's, were then 0.77 eV off, or 0.43 without Cr on BN, which was 2.2 eV too low. Three more were stopped unfinished.", "properties": {"electron barrier": {"bar": "missed, with an error in a change of substrate of 0.63 eV, against a bar of 0.40 and 1.31 for predicting no change", "least_change_taken_as_resolved": "0.65 eV"}, "hole barrier": {"bar": "missed, with an error in a change of substrate of 0.80 eV, against a bar of 0.40 and 1.71 for predicting no change", "least_change_taken_as_resolved": "0.8 eV"}}, "failed": {"a barrier's change between two metals on one substrate": "an error of 0.44 eV, against a bar of 0.40 and 0.38 for predicting no change", "work of separation": "an error in a change of 1.04 J/m², against a bar of 0.45 and 0.54 for predicting no change"}}, "known_limit": "Against measurements of liquid metals on crystals with a gap, this method's works of separation did worse than predicting no change. They are those of ideal, clean faces, and can be many times the measured ones, above all on diamond, SiC and nitrides.", "warnings": ["Nothing tests how far the two crystals would react in time, or whether this interface could be grown. Other faces, endings or oxygen contents can give very different values."], "substrate": {"formula": "PtS", "space_group": "P4_2/mmc", "lattice_lengths_A": [3.476, 3.476, 6.121], "face": "(101)", "cells_in_the_ending": 1, "outer_planes_before_relaxing": "S, Pt₂ at 0.8 Å, S at 1.5 Å", "on_the_relaxed_bare_face": "each element's outermost atom lies at a depth of 0.0 Å for S and 0.8 Å for Pt", "hse06_gap_eV": 1.57, "r2scan_rvv10_gap_without_spin_orbit_coupling_eV": 0.8, "spin_orbit_coupling_included": true, "bare_ionisation_energy_eV": 6.04, "bare_electron_affinity_eV": 4.47}, "film": {"formula": "Ni2Si", "space_group": "Pnma", "lattice_lengths_A": [4.913, 3.698, 6.996], "face": "(100)", "cells_in_the_ending": 1, "outer_planes_before_relaxing": "Ni, Ni at 0.4 Å, NiSi at 1.1 Å, NiSi at 1.7 Å", "on_the_relaxed_bare_face": "each element's outermost atom lies at a depth of 0.0 Å for Ni and 0.7 Å for Si", "note": "The lattice lengths are the unstrained crystal's, and the bare levels the strained film's.", "bare_work_function_eV": 4.71}, "fit": "2 cells of Ni₂Si(100) on 2 of PtS(101), with [001] along [010], in 48.9 Å² and 124 atoms; the film is strained by −0.6% and −4.8% in the plane and +4.8% along its normal", "values": {"electron_barrier_eV": 0.67, "hole_barrier_eV": 0.9, "work_of_separation_J_per_m2": 2.3, "shortest_distance_across_A": 2.19, "interface_dipole_eV": -0.43}, "standard_errors": {"work_of_separation_J_per_m2": 0.1, "electron_barrier_eV": 0.04, "hole_barrier_eV": 0.04, "interface_dipole_eV": 0.09, "shortest_distance_across_A": 0.02}, "definitions": {"electron_barrier_eV": "The substrate's conduction edge less the Fermi level.", "hole_barrier_eV": "The Fermi level less the substrate's valence edge.", "work_of_separation_J_per_m2": "The energy to part the interface into two relaxed slabs, with the film still strained.", "shortest_distance_across_A": "The shortest distance between an atom of the substrate and one of the film.", "interface_dipole_eV": "How far joining raises the film's levels against the substrate's, from where a common vacuum level puts them.", "standard_errors": "Rough allowances for tied endings, a field in a slab, charge in r²SCAN's bands or a semimetal's gap on the k-mesh. They aren't statistical, and leave out the method's own error."}, "search": ["the learned potential PET-MAD, with D3's dispersion, relaxed 48 placings of 3 pairs of endings, and has a work of separation of 2.63 J/m² for this one", "PtS ends, before relaxing and in one cell of its face, in S, Pt₂ at 0.8 Å, S at 1.5 Å", "Ni₂Si ends, before relaxing and in one cell of its face, in Ni, Ni at 0.4 Å, NiSi at 1.1 Å, NiSi at 1.7 Å"], "other_endings": ["in the same DFT with Ni₂Si ending in Ni, NiSi at 0.7 Å, NiSi at 1.3 Å, Ni at 2.0 Å, which ranks 0.06 J/m² behind: electron barrier 0.75 eV, hole barrier 0.82 eV, dipole −0.25 eV and work of separation 2.10 J/m², with a bare work function of 4.97 eV for Ni₂Si and Ni–S nearest across (its joined cell's furthest atom, of Pt, moved 0.35 Å)", "in the same DFT with Ni₂Si ending in NiSi, NiSi at 0.7 Å, Ni at 1.4 Å, Ni at 1.8 Å, which ranks 0.16 J/m² behind: electron barrier 0.56 eV, hole barrier 1.01 eV, dipole −0.13 eV and work of separation 2.15 J/m², with a bare work function of 4.90 eV for Ni₂Si and Ni–S nearest across (its joined cell's furthest atom, of Si, moved 0.57 Å)", "another pair of endings ties with the first, in this ranking or in the potential's alone, so its values could have come first"], "bonding": "shortest distance across 2.19 Å (Ni–S, the film's atom first); contacts within 1.17 times their covalent radii and 0.7 Å of both atoms' shortest: Ni–S 8.2 per nm² at 2.19–2.48 Å, Ni–Pt 10.2 per nm² at 2.55–2.73 Å", "structure": {"cell_A": [[6.953, 0.0, 0.0], [0.0, 7.04, 0.0], [0.0, 0.0, 50.4]], "symbols": "S Pt Pt S S Pt Pt S S Pt Pt S S Pt Pt S S Pt Pt S S Pt Pt S S Pt Pt S S Pt Pt S S Pt Pt S S Pt Pt S S Pt Pt S S Pt Pt S S Pt Pt S S Pt Pt S S Pt Pt S S Pt Pt S Ni Si Si Ni Ni Ni Ni Si Si Ni Ni Ni Ni Si Si Ni Ni Ni Ni Si Si Ni Ni Ni Ni Si Si Ni Ni Ni Ni Si Si Ni Ni Ni Ni Si Si Ni Ni Ni Ni Si Si Ni Ni Ni Ni Si Si Ni Ni Ni Ni Si Si Ni Ni Ni", "substrate_atoms": 64, "positions_from_the_learned_potential_A": [[6.95, 3.45, 7.55], [1.74, 2.14, 8.34], [0.0, 5.55, 8.36], [0.0, 0.76, 9.01], [0.0, 5.12, 10.56], [1.74, 3.78, 11.28], [0.0, 0.27, 11.28], [0.0, 2.45, 12.04], [0.0, 6.83, 13.54], [1.74, 5.5, 14.3], [0.0, 1.98, 14.3], [0.0, 4.16, 15.05], [0.0, 1.5, 16.57], [1.74, 0.17, 17.32], [0.0, 3.69, 17.32], [0.0, 5.88, 18.08], [0.0, 3.22, 19.59], [1.74, 1.89, 20.34], [0.0, 5.41, 20.34], [0.0, 0.56, 21.1], [0.0, 4.94, 22.61], [1.74, 3.61, 23.37], [0.0, 0.09, 23.37], [0.0, 2.28, 24.12], [0.02, 6.65, 25.65], [1.75, 5.33, 26.46], [0.04, 1.82, 26.39], [0.01, 3.98, 27.23], [0.1, 1.28, 28.62], [1.83, 6.86, 29.1], [0.03, 3.39, 29.59], [0.06, 5.62, 30.02], [3.48, 3.45, 7.55], [5.21, 2.14, 8.34], [3.48, 5.55, 8.36], [3.48, 0.76, 9.01], [3.48, 5.12, 10.56], [5.22, 3.78, 11.28], [3.48, 0.27, 11.28], [3.48, 2.45, 12.04], [3.48, 6.83, 13.54], [5.21, 5.5, 14.3], [3.48, 1.98, 14.3], [3.48, 4.16, 15.05], [3.48, 1.5, 16.57], [5.21, 0.17, 17.32], [3.48, 3.69, 17.32], [3.48, 5.88, 18.08], [3.48, 3.22, 19.59], [5.21, 1.89, 20.34], [3.48, 5.41, 20.34], [3.48, 0.56, 21.1], [3.48, 4.94, 22.61], [5.21, 3.61, 23.37], [3.48, 0.09, 23.37], [3.48, 2.28, 24.12], [3.49, 6.63, 25.63], [5.23, 5.33, 26.45], [3.5, 1.8, 26.36], [3.49, 3.96, 27.16], [3.55, 1.24, 28.57], [5.32, 6.91, 29.11], [3.45, 3.33, 29.5], [3.61, 5.56, 29.9], [3.92, 4.81, 42.85], [6.16, 4.81, 42.83], [2.68, 6.57, 42.45], [0.45, 6.57, 42.23], [5.04, 6.57, 41.63], [1.92, 4.81, 41.19], [6.45, 4.81, 40.5], [4.18, 4.81, 40.43], [0.72, 6.57, 39.95], [2.97, 6.57, 39.74], [5.42, 6.57, 39.08], [1.37, 4.81, 38.64], [3.85, 4.81, 38.11], [6.09, 4.81, 37.79], [2.61, 6.57, 37.48], [0.38, 6.57, 37.18], [4.82, 6.56, 36.58], [1.99, 4.79, 36.12], [6.43, 4.81, 35.5], [4.2, 4.79, 35.25], [0.73, 6.58, 34.94], [2.98, 6.59, 34.67], [5.51, 6.68, 34.0], [1.36, 4.86, 33.64], [3.78, 4.81, 33.06], [6.03, 4.79, 32.81], [2.55, 6.66, 32.41], [0.29, 6.5, 32.02], [4.73, 6.45, 31.6], [1.93, 4.84, 31.19], [3.92, 1.29, 42.85], [6.16, 1.29, 42.83], [2.68, 3.05, 42.45], [0.45, 3.05, 42.23], [5.04, 3.05, 41.63], [1.92, 1.29, 41.19], [6.45, 1.29, 40.5], [4.18, 1.29, 40.43], [0.72, 3.05, 39.95], [2.97, 3.05, 39.74], [5.42, 3.05, 39.08], [1.37, 1.29, 38.64], [3.85, 1.29, 38.11], [6.09, 1.29, 37.79], [2.61, 3.05, 37.48], [0.38, 3.05, 37.18], [4.83, 3.06, 36.59], [1.99, 1.31, 36.12], [6.46, 1.29, 35.58], [4.21, 1.31, 35.27], [0.72, 3.04, 34.86], [2.94, 3.03, 34.58], [5.47, 2.94, 34.05], [1.28, 1.24, 33.57], [3.87, 1.31, 32.99], [6.04, 1.3, 32.27], [2.7, 3.02, 32.19], [0.39, 3.1, 32.21], [4.95, 3.13, 31.54], [1.73, 1.36, 31.12]], "relaxed_positions_A": [[6.95, 3.45, 7.55], [1.74, 2.14, 8.34], [0.0, 5.55, 8.36], [0.0, 0.76, 9.01], [0.0, 5.12, 10.56], [1.74, 3.78, 11.28], [0.0, 0.27, 11.28], [0.0, 2.45, 12.04], [0.0, 6.83, 13.54], [1.74, 5.5, 14.3], [0.0, 1.98, 14.3], [0.0, 4.16, 15.05], [0.0, 1.5, 16.57], [1.74, 0.17, 17.32], [0.0, 3.69, 17.32], [0.0, 5.88, 18.08], [0.0, 3.22, 19.59], [1.74, 1.89, 20.34], [0.0, 5.41, 20.34], [0.0, 0.56, 21.1], [0.0, 4.94, 22.61], [1.74, 3.61, 23.37], [0.0, 0.09, 23.37], [0.0, 2.28, 24.12], [0.03, 6.67, 25.64], [1.77, 5.33, 26.4], [0.03, 1.84, 26.4], [0.04, 4.0, 27.19], [0.09, 1.34, 28.63], [1.84, 6.94, 29.11], [0.05, 3.46, 29.57], [0.13, 5.66, 30.03], [3.48, 3.45, 7.55], [5.21, 2.14, 8.34], [3.48, 5.55, 8.36], [3.48, 0.76, 9.01], [3.48, 5.12, 10.56], [5.22, 3.78, 11.28], [3.48, 0.27, 11.28], [3.48, 2.45, 12.04], [3.48, 6.83, 13.54], [5.21, 5.5, 14.3], [3.48, 1.98, 14.3], [3.48, 4.16, 15.05], [3.48, 1.5, 16.57], [5.21, 0.17, 17.32], [3.48, 3.69, 17.32], [3.48, 5.88, 18.08], [3.48, 3.22, 19.59], [5.21, 1.89, 20.34], [3.48, 5.41, 20.34], [3.48, 0.56, 21.1], [3.48, 4.94, 22.61], [5.21, 3.61, 23.37], [3.48, 0.09, 23.37], [3.48, 2.28, 24.12], [3.51, 6.66, 25.63], [5.26, 5.33, 26.41], [3.53, 1.81, 26.37], [3.52, 3.99, 27.14], [3.6, 1.3, 28.59], [5.34, 6.93, 29.19], [3.53, 3.42, 29.46], [3.57, 5.61, 29.94], [3.89, 4.75, 43.07], [6.13, 4.75, 43.06], [2.65, 6.5, 42.67], [0.42, 6.51, 42.45], [5.01, 6.51, 41.85], [1.89, 4.75, 41.41], [6.42, 4.75, 40.73], [4.15, 4.75, 40.65], [0.69, 6.51, 40.17], [2.94, 6.5, 39.97], [5.39, 6.51, 39.3], [1.34, 4.74, 38.86], [3.82, 4.74, 38.33], [6.06, 4.75, 38.01], [2.58, 6.51, 37.7], [0.35, 6.5, 37.4], [4.77, 6.51, 36.75], [2.02, 4.74, 36.3], [6.44, 4.74, 35.76], [4.25, 4.74, 35.37], [0.73, 6.51, 35.13], [2.96, 6.52, 34.83], [5.55, 6.55, 34.13], [1.19, 4.74, 33.75], [3.73, 4.76, 33.21], [5.93, 4.71, 32.67], [2.47, 6.58, 32.61], [0.26, 6.45, 32.06], [4.62, 6.45, 31.7], [2.04, 4.75, 31.32], [3.89, 1.23, 43.07], [6.13, 1.23, 43.06], [2.65, 2.98, 42.67], [0.42, 2.99, 42.45], [5.01, 2.99, 41.85], [1.89, 1.23, 41.41], [6.42, 1.23, 40.73], [4.15, 1.23, 40.65], [0.69, 2.99, 40.17], [2.94, 2.98, 39.97], [5.39, 2.99, 39.3], [1.34, 1.22, 38.86], [3.82, 1.22, 38.33], [6.06, 1.23, 38.01], [2.58, 2.99, 37.7], [0.35, 2.98, 37.4], [4.76, 2.99, 36.76], [2.02, 1.23, 36.31], [6.45, 1.22, 35.78], [4.25, 1.24, 35.35], [0.72, 2.98, 35.13], [2.95, 2.98, 34.77], [5.55, 2.94, 34.17], [1.12, 1.22, 33.71], [3.81, 1.24, 33.16], [5.96, 1.24, 32.39], [2.55, 2.95, 32.49], [0.29, 3.01, 32.08], [4.74, 3.02, 31.68], [1.85, 1.25, 31.28]], "largest_force_eV_per_A": 0.032}, "run_times": ["structure search with the learned potential PET-MAD and D3 (124 atoms): 246 s on 16 vCPUs (Intel Xeon).", "r²SCAN+rVV10 potentials and edges of a bulk crystal in our DFT code (4 atoms): 8 s on 16 vCPUs (Intel Xeon).", "HSE06 band edges of a bulk crystal in our DFT code (4 atoms): 8 s on 16 vCPUs (Intel Xeon).", "r²SCAN+rVV10 relaxation of a slab in our DFT code, 7 runs (60 to 124 atoms): 49 to 265 s each on 16 vCPUs (AMD EPYC, Intel Xeon).", "r²SCAN+rVV10 single point of a slab in our DFT code, 3 runs (124 atoms): 260 to 782 s each on 60 vCPUs (AMD EPYC, Intel Xeon).", "r²SCAN+rVV10 single point of a slab in our DFT code, 4 runs (60 to 64 atoms): 83 to 97 s each on 16 vCPUs (AMD EPYC)."]}